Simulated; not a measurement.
{"formula": "SrEuBi4", "space_group": "Amm2", "property": "magnetic ground state among collinear orders", "method": {"name": "r²SCAN+rVV10", "program": "dft", "known_error": "On compounds whose moments are Eu's in our tests, it told rightly whether a magnet has a net moment or is an antiferromagnet in 40 of 65, gave a net moment to 25 of the 51 antiferromagnets, and gave moments to all 6 that have no magnetic order. Its competing phases and elements may have used any of our builds. Put on one zero, their energies agreed within 0.13 meV per atom in nine of ten, but about one magnetic run in fifty ended in another state."}, "notes": ["The moments are spins alone, and a site's is that within a sphere whose radius is about 0.4 of its atom's shortest bond.", "The values with spin–orbit coupling rest on a further run, with no atom moved and the spins started along c. All the others leave it out.", "r²SCAN puts Eu's filled 4f levels too high, which narrows the gap of a compound of divalent Eu or closes it, and its volume can be 5% too small."], "caution": "Some of these results are doubtful; see the notes after them.", "values": {"magnetic_order": "antiferromagnetic", "kind_of_order_is_decided_in_this_method": true, "net_moment_μB_per_formula_unit": 0.0, "site_moments_μB": {"Eu": [6.86, -6.86]}, "with_spin_orbit": {"sizes_of_spin_moments_μB": {"Eu": 6.84}}, "without_it_on_the_same_k_points": {"sizes_of_spin_moments_μB": {"Eu": 6.86}}, "list_of_orders": [{"order": "the ground state's order (spins opposed in none of the Eu–Eu pairs at 4.56 Å, all at 4.83 Å and half at 9.13 Å)", "energy_meV_per_magnetic_atom": -5.0}, {"order": "spins opposed in all of the Eu–Eu pairs at 4.56 Å, none at 4.83 Å and none at 9.13 Å", "energy_meV_per_magnetic_atom": -4.3}, {"order": "spins opposed in all of the Eu–Eu pairs at 4.56 Å, none at 4.83 Å and all at 9.13 Å", "energy_meV_per_magnetic_atom": -3.5}, {"order": "parallel spins", "energy_meV_per_magnetic_atom": 0}]}, "structure": {"cell": {"a": 4.555, "b": 4.83, "c": 17.63}, "sites": [["Sr", "2a", 0, 0, 0], ["Eu", "2b", 0.5, 0, 0.2047], ["Bi", "2a", 0, 0, 0.3547], ["Bi", "2a", 0, 0, 0.672], ["Bi", "2b", 0.5, 0, 0.549], ["Bi", "2b", 0.5, 0, 0.8439]], "relaxed_in": "r²SCAN+rVV10", "starting_structure": "a guess, made by putting other elements into another crystal's structure, and relaxing or resizing it with learned potentials"}, "ground_state": {"method": "r²SCAN+rVV10", "program": "dft", "energy_above_hull_meV_per_atom": 1}, "notes_on_the_results": {"notes": ["By their coarse meshes of k-points, the list's energies can be several meV off.", "The crystal's relaxation began in space group Pm with 6 atoms in the primitive cell, and ended within 0.03 Å of the higher symmetry of space group Amm2.", "Spins are parallel out to 4.55 Å, and opposed in all of the Eu–Eu pairs at 4.83 Å and in all at 6.64 Å. The spins form alternating (0 1 −1) layers, 4.7 Å apart.", "This is the lowest state found from six collinear starts. The list's distances and energies, per Eu, are from rougher runs with fewer k-points, on the structure relaxed from parallel spins. With the two compared states relaxed and with the full k-points, this state lies 4.7 meV per Eu below parallel spins. The list leaves out further states, from +1.9 up.", "r²SCAN+rVV10 can choose the wrong magnetic order in a metal."]}}